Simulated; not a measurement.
{"series": "A film of polar (Pca2₁) Hf₀.₅Zr₀.₅O₂ (001), 8 cation planes thick, at the polar bulk's lattice, between Ru(0001) electrodes, polarised upwards, with one O vacancy", "what_changes": "the defect's depth, from the bottom", "about": "These values are gathered from the members' own records, and the series may have further members that aren't given here. A pair of members is compared in the methods that have both. The methods disagree on it if two put it in opposite orders, each by more than any stated margin, and it's otherwise too close to tell if one is within that margin. Signs are counted likewise. A percentage is null where the mean size is within the margin. Agreement between methods doesn't show that they're right.", "quantities": [{"quantity": "the energy to make the defect, in eV, against half of O₂", "methods_and_checks": ["Each is a shorted, periodic stack at 0 K, relaxed in r²SCAN+rVV10 in VASP from one domain, with interfaces that the learned potential PET-MAD proposed. The other methods are single points on that structure. The electrodes are strained onto the film, by amounts and in cells that can differ between members. An alloy is one ordered arrangement. A stack with an electrode of pure Fe, Co or Ni has collinear spin, and any other has no spin, even if it's magnetic. A defect can trade electrons with the electrodes, and a charged one is then a sheet of charge, which can cost more than a dilute one would. These energies have no measured values to be checked against. Faces of nearly the same energy can have very different barriers, and the search can miss a lower one. Between HfO₂, Hf₀.₅Zr₀.₅O₂ and ZrO₂ on one electrode, beyond the usual shift between those films, 30% of the barriers differed by over 0.25 eV (14% of their mean), and the worst by 2.5 eV, which can reverse the change on switching. So such a difference may come from the face that was found, and not from the film or electrode."], "members": [{"member": "in the outermost layer at the bottom face", "note": "There is one in 79 Å², and the emptied site is -1.3 Å above the bottom cation plane.", "r²SCAN+rVV10": 3.55, "PBEsol": 3.31, "LDA": 3.72, "RPBE": 2.92}, {"member": "in the outermost layer at the top face", "note": "There is one in 79 Å², and the emptied site is 17.9 Å above the bottom cation plane.", "r²SCAN+rVV10": 4.18, "PBEsol": 3.82, "LDA": 4.2, "RPBE": 3.47}], "agreement": {"margin": 0.05, "all methods": {"on_each_member's_sign": {"agree": 2, "disagree": 0}, "on_each_pair's_order": {"agree": 1, "disagree": 0}}, "PBEsol against r²SCAN+rVV10": {"on_each_member's_sign": {"agree": 2, "disagree": 0}, "on_each_pair's_order": {"agree": 1, "disagree": 0}, "mean_difference": -0.3, "mean_absolute_difference_as_percent_of_the_mean_size": 7.8, "mean_absolute_difference_in_changes_between_members_as_percent_of_their_mean_size": 19.0}, "LDA against r²SCAN+rVV10": {"on_each_member's_sign": {"agree": 2, "disagree": 0}, "on_each_pair's_order": {"agree": 1, "disagree": 0}, "mean_difference": 0.095, "mean_absolute_difference_as_percent_of_the_mean_size": 2.5, "mean_absolute_difference_in_changes_between_members_as_percent_of_their_mean_size": 23.8}, "RPBE against r²SCAN+rVV10": {"on_each_member's_sign": {"agree": 2, "disagree": 0}, "on_each_pair's_order": {"agree": 1, "disagree": 0}, "mean_difference": -0.67, "mean_absolute_difference_as_percent_of_the_mean_size": 17.3, "mean_absolute_difference_in_changes_between_members_as_percent_of_their_mean_size": 12.7}}}]}